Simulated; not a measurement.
{"series": "Slip in rock-salt ZrN", "what_changes": "the fault or slip", "about": "These values are gathered from the members' own records, and the series may have further members that aren't given here. A pair of members is compared in the methods that have both. The methods disagree on it if two put it in opposite orders, each by more than any stated margin, and it's otherwise too close to tell if one is within that margin. Signs are counted likewise. A percentage is null where the mean size is within the margin. Agreement between methods doesn't show that they're right.", "quantities": [{"quantity": "the highest energy on the straight path, in mJ/m²", "methods_and_checks": ["r²SCAN relaxed a member in our DFT code, with plane waves and PAW, and any other functional is a single point on that structure, scaled to its own volume but for HSE06 and TASK. The energy of slip hasn't been checked against measurements."], "members": [{"member": "slip by 1/2[1 -1 0] on (1 1 0)", "r2SCAN": 1407.0, "PBEsol": 1522.0, "RPBE": 1218.0, "LDA": 1614.0}, {"member": "slip by 1/2[1 -1 0] on (1 1 1)", "r2SCAN": 2104.0, "PBEsol": 2344.0, "RPBE": 1921.0, "LDA": 2489.0}, {"member": "slip by 1/2[1 1 0] on (0 0 1)", "r2SCAN": 2595.0, "PBEsol": 2612.0, "RPBE": 2226.0, "LDA": 2775.0}, {"member": "slip by 1/6[-1 -1 2] on (1 1 1)", "r2SCAN": 1517.0, "PBEsol": 1627.0, "RPBE": 1400.0, "LDA": 1707.0, "r2SCAN in VASP": 1512.0}], "agreement": {"margin": 5.0, "all methods": {"on_each_member's_sign": {"agree": 4, "disagree": 0}, "on_each_pair's_order": {"agree": 6, "disagree": 0}}, "PBEsol against r2SCAN": {"on_each_member's_sign": {"agree": 4, "disagree": 0}, "on_each_pair's_order": {"agree": 6, "disagree": 0}, "mean_difference": 120.0, "mean_absolute_difference_as_percent_of_the_mean_size": 6.3, "mean_absolute_difference_in_changes_between_members_as_percent_of_their_mean_size": 16.2}, "RPBE against r2SCAN": {"on_each_member's_sign": {"agree": 4, "disagree": 0}, "on_each_pair's_order": {"agree": 6, "disagree": 0}, "mean_difference": -214.0, "mean_absolute_difference_as_percent_of_the_mean_size": 11.3, "mean_absolute_difference_in_changes_between_members_as_percent_of_their_mean_size": 18.4}, "LDA against r2SCAN": {"on_each_member's_sign": {"agree": 4, "disagree": 0}, "on_each_pair's_order": {"agree": 6, "disagree": 0}, "mean_difference": 240.0, "mean_absolute_difference_as_percent_of_the_mean_size": 12.6, "mean_absolute_difference_in_changes_between_members_as_percent_of_their_mean_size": 15.2}}}]}